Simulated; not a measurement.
{"formula": "LuAc2SbO7", "space_group": "Imma", "property": "effective masses", "method": {"name": "r²SCAN without spin–orbit coupling or phonons, as the bare bands' conductivity masses, averaged over each edge's carriers at 300 K", "program": "The DFT code and BoltzTraP2 26.3.1", "known_error": "In our tests against HSE06 with spin–orbit coupling, r²SCAN's mean masses were 8% off for the electrons of 12 semiconductors and 13% off for the holes of nine, which were mostly too light."}, "notes": ["A carrier's mass is the harmonic mean over directions.", "The distance to the next band is the least at one k-point, among the states within 0.1 eV of the edge.", "r²SCAN puts lutetium's filled 4f level too high, so it may form the valence top here or mix into it, where a real crystal's doesn't.", "Coordinates of k are in the reciprocal axes of the conventional cell.", "The remaining notes are on the crystal's structure and ground state.", "The gap in r²SCAN is typically 20 to 30% too narrow, by our tests.", "With spin–orbit coupling a gap in r²SCAN is usually too narrow, so it needn't be nearer the real one than the gap without."], "values": {"electron_mass_mₑ": 0.43, "electron_masses_by_direction_mₑ": {"along c": 0.39, "along b": 0.43, "along a": 0.49}, "electron_density_of_states_mass_mₑ": 0.42, "effective_density_of_conduction_states_at_300_K_per_cm3": 6.9e+18, "conduction_bottom_at": "Γ", "distance_to_the_next_conduction_band_eV": 1.85, "hole_mass_mₑ": 1.5, "hole_masses_by_direction_mₑ": {"along a": 0.61, "along b": 4.5, "along c": 7.0}, "hole_density_of_states_mass_mₑ": 2.2, "effective_density_of_valence_states_at_300_K_per_cm3": 8.3e+19, "valence_top_at": "zone-boundary point k = (0, 0, 1)", "distance_to_the_next_valence_band_eV": 0.19}, "structure": {"cell": {"a": 7.771, "b": 7.819, "c": 11.013}, "sites": [["Lu", "4c", 0.25, 0.25, 0.25], ["Ac", "4a", 0, 0, 0], ["Ac", "4d", 0.25, 0.25, 0.75], ["Sb", "4b", 0, 0, 0.5], ["O", "4e", 0, 0.25, 0.1542], ["O", "4e", 0, 0.25, 0.5605], ["O", "4e", 0, 0.25, 0.8723], ["O", "16j", 0.1868, 0.0338, 0.378]], "relaxed_in": "r²SCAN", "starting_structure": "a guess, made by putting other elements into another crystal's structure, and relaxing or resizing it with learned potentials"}, "ground_state": {"method": "r²SCAN", "program": "dft", "energy_above_hull_meV_per_atom": 0, "magnetic_order": "none"}, "run_times": {"this_property": ["r²SCAN single point with band energies, 5 runs (22 atoms, 3×3×3 k-mesh): from 16 s (bands at 38 k-points) to 1.8 min (bands at 320 k-points) on 16 vCPUs (Intel Xeon), summing to 5.5 min.", "BoltzTraP2, band interpolation and Boltzmann transport (22 atoms, 4 bands, 350 irreducible k-points): 4 s on 4 vCPUs (AMD EPYC).", "Together these used 88 vCPU-minutes."]}}